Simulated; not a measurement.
{"series": "Wet etching by F⁻, with 6 further water molecules: Si(OH)₃ bound to SiH₃ through a bridge", "what_changes": "the bridge", "about": "These values are gathered from the members' own records, and the series may have further members that aren't given here. A pair of members is compared in the methods that have both. The methods disagree on it if two put it in opposite orders, each by more than any stated margin, and it's otherwise too close to tell if one is within that margin. Signs are counted likewise. A percentage is null where the mean size is within the margin. Agreement between methods doesn't show that they're right.", "quantities": [{"quantity": "the free-energy barrier at 25 °C, in kJ/mol, as the largest rise from the separate reactants, their complex or an intermediate", "methods_and_checks": ["Each cluster is a free molecule, whose name gives the bond that breaks after a dash, or as atoms 1 and 2 of its SMILES, and one step's rate isn't a film's etch rate. The functionals' values are def2-TZVPD single points by PySCF 2.15.1, in SMD water unless another continuum is named, on B3LYP-D4's structures, which a learned potential proposed, and with B3LYP-D4's vibrations. Any CCSD(T) is Psi4 1.11's DLPNO, with MP2's correction to the basis limit and ωB97M-V's solvation. The separate reactants are the cluster alone, and the etchant with its waters, each at 1 mol/L but for water, which is pure. Every method's barrier is along the path whose top is the lowest found by ωB97M-V, though it may start from a minimum beside that path, and every method's highest free energy is on that same path, which needn't be the lowest by the other methods. These calculations missed their check against measurements. ωB97M-V's barriers are 13 kJ/mol (17%) off on average for molecules in water, and order 49 of 53 clearly different pairs rightly, but its differences are about as far off as the measured ones are large. Against films' etch rates it's 27 kJ/mol (30%) off for Si, Ge and their compounds, and 44 (54%) too low for metals' oxides. It orders only 24 of 35 clear pairs of films rightly, and wrongly makes nitride faster than silica in dilute HF, and Ge slower than Si in H₂O₂."], "members": [{"member": "Si(OH)₃–OSiH₃", "note": "Associative.", "ωB97M-V": 75.9, "PBE0-D3(BJ)": 70.4, "r²SCAN-D4": 62.8, "ωB97M-V in C-PCM": 62.3}, {"member": "Si(OH)₃–NHSiH₃", "note": "Associative.", "ωB97M-V": 66.9, "PBE0-D3(BJ)": 57.0, "r²SCAN-D4": 48.0, "LC-ωPBE-D3(BJ)": 68.7, "ωB97M-V in C-PCM": 54.7}, {"member": "Si(OH)₃–CH₂SiH₃", "note": "Associative.", "ωB97M-V": 148.7, "PBE0-D3(BJ)": 141.9, "r²SCAN-D4": 135.5, "LC-ωPBE-D3(BJ)": 166.6, "ωB97M-V in C-PCM": 135.6}]}, {"quantity": "the path's highest free energy above the separate reactants at 25 °C, in kJ/mol", "methods_and_checks": ["Each cluster is a free molecule, whose name gives the bond that breaks after a dash, or as atoms 1 and 2 of its SMILES, and one step's rate isn't a film's etch rate. The functionals' values are def2-TZVPD single points by PySCF 2.15.1, in SMD water unless another continuum is named, on B3LYP-D4's structures, which a learned potential proposed, and with B3LYP-D4's vibrations. Any CCSD(T) is Psi4 1.11's DLPNO, with MP2's correction to the basis limit and ωB97M-V's solvation. The separate reactants are the cluster alone, and the etchant with its waters, each at 1 mol/L but for water, which is pure. Every method's barrier is along the path whose top is the lowest found by ωB97M-V, though it may start from a minimum beside that path, and every method's highest free energy is on that same path, which needn't be the lowest by the other methods. These calculations missed their check against measurements. ωB97M-V's barriers are 13 kJ/mol (17%) off on average for molecules in water, and order 49 of 53 clearly different pairs rightly, but its differences are about as far off as the measured ones are large. Against films' etch rates it's 27 kJ/mol (30%) off for Si, Ge and their compounds, and 44 (54%) too low for metals' oxides. It orders only 24 of 35 clear pairs of films rightly, and wrongly makes nitride faster than silica in dilute HF, and Ge slower than Si in H₂O₂."], "members": [{"member": "Si(OH)₃–OSiH₃", "ωB97M-V": 75.9, "PBE0-D3(BJ)": 70.4, "r²SCAN-D4": 62.8, "ωB97M-V in C-PCM": 62.3}, {"member": "Si(OH)₃–NHSiH₃", "ωB97M-V": 66.9, "PBE0-D3(BJ)": 57.0, "r²SCAN-D4": 48.0, "LC-ωPBE-D3(BJ)": 68.7, "ωB97M-V in C-PCM": 54.7}, {"member": "Si(OH)₃–CH₂SiH₃", "ωB97M-V": 148.7, "PBE0-D3(BJ)": 141.9, "r²SCAN-D4": 135.5, "LC-ωPBE-D3(BJ)": 166.6, "ωB97M-V in C-PCM": 135.6}]}]}